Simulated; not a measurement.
{"formula": "Y2RuSn2", "space_group": "C2/m", "property": "orbital make-up of the electronic states", "method": {"name": "r²SCAN, with Löwdin's projections of the states", "program": "our DFT code", "known_error": "In our tests on 61 crystals, our DFT code and VASP agreed within 0.05 eV on a centre and 1 point on a share nine times in ten, but another choice of orbitals often changes a share by 10 to 60% of itself, and typically moves a centre by 0.1 eV, or by 0.3 for an early metal's d and 0.7 for a metal's p."}, "notes": ["Our DFT code projects the states on free atoms' orbitals, made orthogonal by Löwdin's method, and our own script averages over energy, so counts and shares are approximate.", "A shell's centre is the mean energy of the middle 80% of its filled states, over all its element's atoms, and its marks are the means around their 10% and 90% points. Its count includes its share of the bonds, so a formally empty shell has one too.", "Energies are from the Fermi level, and states are counted down to −12 eV, or −17 for Y 4d, Sn 5s and Sn 5p. A shell may have gaps between its marks, so its centre is a mean and needn't be a level. Weight in a distant band can pull a mark far out, and the centre too.", "Densities of states are of both spins, and are converged to about 5%, except beside narrow peaks and in dips. Those at the Fermi level are averaged over about 0.1 eV, so beside a steep edge they take in its tail.", "The rest of the states lies in shells that aren't named, such as most elements' outer s, or in no orbital, as between the atoms. Most metals' empty p shells aren't projected on, so their neighbours' counts and shares take in part of that weight.", "The d shell of Y is wide enough to take in part of the neighbours' states, so its weight in the filled states and at the Fermi level can be too high.", "These states are calculated without spin–orbit coupling, which would split Sn 5p."], "caution": "The crystal's structure or ground state is in some doubt; see the notes after the results.", "values": {"filled_shells": {"Y 4d": {"electrons_per_atom": 2.0, "centre_eV": -2.04, "lower_mark_eV": -6.2, "upper_mark_eV": -0.4}, "Ru 4d": {"electrons_per_atom": 7.6, "centre_eV": -1.77, "lower_mark_eV": -3.4, "upper_mark_eV": -0.6}, "Sn 5s": {"electrons_per_atom": 1.3, "centre_eV": -7.76, "lower_mark_eV": -9.1, "upper_mark_eV": -4.6}, "Sn 5p": {"electrons_per_atom": 2.9, "centre_eV": -2.6, "lower_mark_eV": -4.9, "upper_mark_eV": -0.7}}, "states_at_the_fermi_level_per_eV_per_atom": 0.46, "mean_states_per_eV_per_atom_in_ranges_from_the_fermi_level": {"−1.5 to 0 eV": 0.93, "−0.3 to 0 eV": 0.6, "0 to 0.3 eV": 0.55, "0 to 1.5 eV": 0.54}, "shares_at_the_fermi_level_percent": {"Y 4d": 43, "Ru 4d": 30, "Sn 5p": 19, "Sn 5s": 2, "the rest": 6}, "states_at_the_fermi_level_per_eV_per_atom_of_its_element": {"Y 4d": 0.5, "Ru 4d": 0.69, "Sn 5s": 0.019, "Sn 5p": 0.22}}, "structure": {"cell": {"a": 11.004, "b": 4.435, "c": 10.976, "beta": 115.44}, "sites": [["Y", "4i", -0.0008, 0, 0.3308], ["Y", "4i", 0.1861, 0, 0.1267], ["Ru", "4i", 0.2806, 0, 0.6695], ["Sn", "4i", 0.3426, 0, 0.4477], ["Sn", "4i", 0.4716, 0, 0.1174]], "relaxed_in": "r²SCAN", "starting_structure": "a guess, made by putting other elements into another crystal's structure, and relaxing or resizing it with learned potentials"}, "ground_state": {"method": "r²SCAN", "program": "our DFT code", "energy_above_hull_meV_per_atom": 15, "magnetic_order": "none"}, "notes_on_the_results": {"notes": ["Within 1.5 eV of the Fermi level the density of states, per eV and atom and averaged over about 0.1 eV, is highest (1.37) at −1.45 eV. Within 1.5 eV of the Fermi level it is lowest (0.36) at +1.40 eV.", "The remaining notes are on the crystal's structure and ground state.", "The crystal's relaxation moved far from the starting structure.", "Learned potentials relaxed some other structures of this formula and put them higher, and DFT didn't calculate them, so one may still be lower."]}, "run_times": {"this_property": ["Our DFT code, r²SCAN single point with density of states (10 atoms, 9×9×9 k-mesh, 16×16×16 k-mesh for the density of states): 1.9 min on 16 vCPUs (AMD EPYC)."]}}